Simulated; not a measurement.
{"formula": "Ba2BeAs2", "space_group": "Ibam", "property": "effective masses", "method": {"name": "r²SCAN+rVV10 without spin–orbit coupling or phonons, as the bare bands' conductivity masses, averaged over each edge's carriers at 300 K", "program": "The DFT code and BoltzTraP2 26.3.1", "known_error": "In our tests against HSE06 with spin–orbit coupling, r²SCAN's mean masses were 8% off for the electrons of 12 semiconductors and 13% off for the holes of nine, which were mostly too light."}, "notes": ["A carrier's mass is the harmonic mean over directions.", "The distance to the next band is the least at one k-point, among the states within 0.1 eV of the edge.", "Coordinates of k are in the reciprocal axes of the conventional cell."], "caution": "The crystal's structure or ground state is in some doubt; see the notes after the results.", "values": {"electron_mass_mₑ": 0.37, "electron_masses_by_direction_mₑ": {"along c": 0.18, "along a": 0.75, "along b": 1.0}, "electron_density_of_states_mass_mₑ": 0.49, "effective_density_of_conduction_states_at_300_K_per_cm3": 8.5e+18, "conduction_bottom_at": "zone-boundary point k = (0, 1, 0)", "distance_to_the_next_conduction_band_eV": 0.16, "hole_mass_mₑ": 0.48, "hole_masses_by_direction_mₑ": {"along c": 0.18, "along a": 1.4, "along b": 40}, "hole_density_of_states_mass_mₑ": 2.8, "effective_density_of_valence_states_at_300_K_per_cm3": 1.2e+20, "valence_top_at": "near k = (0.5, 0, 0)", "distance_to_the_next_valence_band_eV": 0.03}, "structure": {"cell": {"a": 6.778, "b": 13.286, "c": 6.303}, "sites": [["Ba", "8j", 0.1963, 0.3613, 0], ["Be", "4a", 0, 0, 0.25], ["As", "8j", 0.1855, 0.1002, 0]], "relaxed_in": "r²SCAN+rVV10", "starting_structure": "a guess, made by putting other elements into another crystal's structure, and relaxing or resizing it with learned potentials"}, "ground_state": {"method": "r²SCAN+rVV10", "program": "dft", "energy_above_hull_meV_per_atom": 0, "magnetic_order": "none"}, "notes_on_the_results": {"notes": ["The remaining notes are on the crystal's structure and ground state.", "At its size, the gap in r²SCAN+rVV10 is typically 20 to 40% too narrow, by our tests, and can be under half the real one."]}, "run_times": {"this_property": ["r²SCAN+rVV10 single point with band energies, 6 runs (10 atoms, 75 k-points): from 6 s (bands at 40 k-points) to 17 s (bands at 248 k-points) on 16 vCPUs, summing to 70 s.", "r²SCAN+rVV10 single point with band energies (10 atoms, 75 k-points, bands at 1 k-point): 14 s on 4 vCPUs (Intel Xeon).", "BoltzTraP2, band interpolation and Boltzmann transport (10 atoms, 5 bands, 717 irreducible k-points): 27 s on 4 vCPUs (AMD EPYC).", "Together these used 21 vCPU-minutes."]}}